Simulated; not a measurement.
{"material": "Im-3m Ta(110) on R-3 ZnSnF₆(01-12)", "family": "metals on semiconductors and insulators", "design": {"substrate": "ZnSnF6", "film": "Ta", "fit": 1}, "method": "One abrupt interface between two stoichiometric slabs in vacuum, at 0 K, with the film strained to the substrate. Indices are on the axes of each space group's standard setting. Each crystal was relaxed beforehand in r²SCAN+rVV10 in VASP. The learned potential PET-MAD ranked its faces and endings, and with D3 chose the arrangement, and but for magnetic metals and some other magnets set the film's thinning and inner displacements and each slab's far face, which DFT holds as they are. r²SCAN+rVV10 in our DFT code (PAW, 480 eV, dipole correction) relaxed up to 6 Å on each side of the interface, and the same atoms of each slab alone, for up to three pairs of endings. The values are those of the pair with the highest work of separation less the cost of its two cuts, which is the potential's less what the bare slabs gain in DFT. Band edges are those of the unstrained bulk crystals in HSE06, plus any spin–orbit shift from r²SCAN in VASP, lined up by the atoms' potentials in each slab's middle, and followed to the interface along any field there.", "check_against_measurements": {"summary": "The barriers were compared with published measurements on 249 pairs, whatever face was measured and with a pair's two barriers related by its measured gap, and were 0.45 eV off for electrons and 0.53 for holes (root mean square), with the largest misses on wide gaps. Their differences between two substrates under one metal beat predicting none, though for electrons only narrowly without the gaps of over 5 eV, but those between two metals on one substrate didn't: they were 0.44 eV off against 0.38, though 70% of those measured at 0.2 eV or more had the right sign. The works were compared with those of 62 pairs, mostly from liquid drops on ceramics or glass and then raised by 28% (the median by which the solid metals' calculated surface energies exceed their liquids' measured surface tensions), and were 0.76 J/m² too high on average, most of all on nitrides, SiC and diamond, and their differences were worse than predicting none (1.04 against 0.54 J/m²). The dipole is unchecked. Where two metals' barriers were calculated to differ by 0.65 eV or more, the measured difference was typically a third of that, so a ranking of metals is the calculation's, and may not hold in real contacts. The 25 electron barriers that were calculated at 0.6 eV or less, with 1.5 eV or more for holes, were 0.5 eV too low on average. About a fifth of the library was added after this comparison: most of its magnets, ordered alloys and semimetals, every crystal of over 24 atoms, and those with Pr, Nd or a noble gas. Eleven electron barriers with those metals, seven of them Cr's, were then 0.77 eV off, or 0.43 without Cr on BN, which was 2.2 eV too low. Three more were stopped unfinished.", "properties": {"electron barrier": {"bar": "missed, with an error in a change of substrate of 0.63 eV, against a bar of 0.40 and 1.31 for predicting no change", "least_change_taken_as_resolved": "0.65 eV"}, "hole barrier": {"bar": "missed, with an error in a change of substrate of 0.80 eV, against a bar of 0.40 and 1.71 for predicting no change", "least_change_taken_as_resolved": "0.8 eV"}}, "failed": {"a barrier's change between two metals on one substrate": "an error of 0.44 eV, against a bar of 0.40 and 0.38 for predicting no change", "work of separation": "an error in a change of 1.04 J/m², against a bar of 0.45 and 0.54 for predicting no change"}}, "known_limit": "Against measurements of liquid metals on crystals with a gap, this method's works of separation did worse than predicting no change. They are those of ideal, clean faces, and can be many times the measured ones, above all on diamond, SiC and nitrides. Our DFT code often warns that a k-mesh, which is shifted off Γ, lacks the crystal's symmetry. For 107 bulk crystals with that warning, the HSE06 gaps were within 0.1 eV of VASP's. Its effect on the slabs is untested.", "warnings": ["Nothing tests how far the two crystals would react in time, or whether this interface could be grown. Other faces, endings or oxygen contents can give very different values."], "caution": "Some of these results are doubtful; see the notes after them.", "substrate": {"formula": "ZnSnF6", "space_group": "R-3", "lattice_lengths_A": [5.0, 5.0, 13.991], "face": "(01-12)", "cells_in_the_ending": 1, "outer_planes_before_relaxing": "F, F₂ at 1.3 Å, ZnSn at 1.8 Å, F₂ at 2.4 Å (the cut goes through a plane of F₂, and leaves it partly filled, with F)", "on_the_relaxed_bare_face": "each element's outermost atom lies at a depth of 0.0 Å for F, 1.7 Å for Sn and 2.0 Å for Zn", "hse06_gap_eV": 6.33, "r2scan_rvv10_gap_without_spin_orbit_coupling_eV": 4.55, "spin_orbit_coupling_included": true, "bare_ionisation_energy_eV": 11.96, "bare_electron_affinity_eV": 5.64}, "film": {"formula": "Ta", "space_group": "Im-3m", "lattice_lengths_A": [3.294, 3.294, 3.294], "face": "(110)", "cells_in_the_ending": 1, "outer_planes_before_relaxing": "Ta, Ta at 2.3 Å", "note": "The lattice lengths are the unstrained crystal's, and the bare levels the strained film's.", "bare_work_function_eV": 4.99}, "fit": "11 cells of Ta(110) on 3 of ZnSnF₆(01-12), with [1-13] along [01-1-1], in 82.3 Å² and 175 atoms; the film is strained by +0.4% and −2.9% in the plane and +1.4% along its normal", "values": {"electron_barrier_eV": 0.16, "hole_barrier_eV": 6.17, "work_of_separation_J_per_m2": 2.23, "shortest_distance_across_A": 2.05, "interface_dipole_eV": -0.81}, "standard_errors": {"electron_barrier_eV": 0.2, "hole_barrier_eV": 0.2, "interface_dipole_eV": 0.2}, "definitions": {"electron_barrier_eV": "The substrate's conduction edge less the Fermi level.", "hole_barrier_eV": "The Fermi level less the substrate's valence edge.", "work_of_separation_J_per_m2": "The energy to part the interface into two relaxed slabs, with the film still strained.", "shortest_distance_across_A": "The shortest distance between an atom of the substrate and one of the film.", "interface_dipole_eV": "How far joining raises the film's levels against the substrate's, from where a common vacuum level puts them.", "standard_errors": "Rough allowances for tied endings, a field in a slab, charge in r²SCAN's bands or a semimetal's gap on the k-mesh. They aren't statistical, and leave out the method's own error."}, "search": ["the learned potential PET-MAD, with D3's dispersion, relaxed 32 placings, and has a work of separation of 1.91 J/m² for this one", "ZnSnF₆ ends, before relaxing and in one cell of its face, in F, F₂ at 1.3 Å, ZnSn at 1.8 Å, F₂ at 2.4 Å (the cut goes through a plane of F₂, and leaves it partly filled, with F)"], "other_endings": [], "bonding": "shortest distance across 2.05 Å (Ta–F, the film's atom first); contacts within 1.17 times their covalent radii and 0.7 Å of both atoms' shortest: Ta–F 20.7 per nm² at 2.05–2.44 Å", "structure": {"cell_A": [[0.0, 5.485, 0.0], [-15.0, 0.0, 0.0], [0.0, 0.0, 43.2]], "symbols": "F F F Zn Sn F F F F F F Zn Sn F F F F F F Zn Sn F F F F F F Zn Sn F F F F F F Zn Sn F F F F F F Zn Sn F F F F F F Zn Sn F F F F F F Zn Sn F F F F F F Zn Sn F F F F F F Zn Sn F F F F F F Zn Sn F F F F F F Zn Sn F F F F F F Zn Sn F F F F F F Zn Sn F F F F F F Zn Sn F F F Ta Ta Ta Ta Ta Ta Ta Ta Ta Ta Ta Ta Ta Ta Ta Ta Ta Ta Ta Ta Ta Ta Ta Ta Ta Ta Ta Ta Ta Ta Ta Ta Ta Ta Ta Ta Ta Ta Ta Ta Ta Ta Ta Ta Ta Ta Ta Ta Ta Ta Ta Ta Ta Ta Ta", "substrate_atoms": 120, "positions_from_the_learned_potential_A": [[-6.79, 4.76, 6.73], [-8.51, 2.9, 7.98], [-9.15, 0.16, 8.04], [-4.99, 1.8, 8.67], [-7.52, 4.57, 8.47], [-5.96, 3.46, 9.05], [-6.63, 0.79, 9.07], [-8.17, 4.37, 10.35], [-9.21, 1.62, 10.49], [-5.87, 5.19, 11.72], [-6.59, 2.42, 11.73], [-7.5, 4.13, 12.28], [-5.0, 1.39, 12.28], [-8.39, 0.37, 12.82], [-9.13, 3.08, 12.82], [-5.74, 1.16, 14.1], [-6.76, 3.89, 14.14], [-8.37, 1.98, 15.41], [-9.11, 4.69, 15.42], [-5.0, 0.93, 15.96], [-7.5, 3.67, 15.96], [-5.89, 2.65, 16.5], [-6.63, 5.36, 16.51], [-8.24, 3.44, 17.78], [-9.26, 0.69, 17.82], [-5.87, 4.26, 19.09], [-6.61, 1.48, 19.1], [-7.54, 3.21, 19.59], [-5.02, 0.46, 19.61], [-8.44, 4.91, 20.27], [-9.11, 2.11, 20.26], [-5.69, 0.17, 21.55], [-6.67, 2.91, 21.35], [-7.99, 0.92, 23.09], [-8.93, 3.7, 22.87], [-9.7, 5.46, 23.08], [-7.11, 2.8, 23.32], [-5.27, 5.45, 24.86], [-5.22, 2.37, 25.77], [-8.05, 1.72, 25.84], [-1.79, 4.76, 6.73], [-3.51, 2.9, 7.98], [-4.15, 0.16, 8.04], [-14.99, 1.8, 8.67], [-2.52, 4.57, 8.47], [-0.96, 3.46, 9.05], [-1.63, 0.79, 9.07], [-3.17, 4.37, 10.35], [-4.21, 1.62, 10.49], [-0.87, 5.19, 11.72], [-1.59, 2.42, 11.73], [-2.5, 4.13, 12.28], [-0.0, 1.39, 12.28], [-3.39, 0.37, 12.82], [-4.13, 3.08, 12.82], [-0.74, 1.16, 14.1], [-1.76, 3.89, 14.14], [-3.37, 1.98, 15.41], [-4.11, 4.69, 15.42], [-0.0, 0.93, 15.96], [-2.5, 3.67, 15.96], [-0.89, 2.65, 16.5], [-1.63, 5.36, 16.51], [-3.24, 3.44, 17.78], [-4.26, 0.69, 17.82], [-0.87, 4.26, 19.09], [-1.61, 1.48, 19.1], [-2.55, 3.21, 19.56], [-15.0, 0.45, 19.63], [-3.48, 4.89, 20.28], [-4.11, 2.1, 20.27], [-0.56, 0.27, 21.64], [-1.76, 3.13, 21.35], [-3.16, 0.66, 22.84], [-3.8, 3.31, 23.31], [-4.65, 4.99, 23.02], [-1.91, 2.31, 23.18], [-14.84, 1.26, 25.06], [-0.88, 4.36, 24.87], [-2.65, 2.36, 25.75], [-11.79, 4.76, 6.73], [-13.51, 2.9, 7.98], [-14.15, 0.16, 8.04], [-9.99, 1.8, 8.67], [-12.52, 4.57, 8.47], [-10.96, 3.46, 9.05], [-11.63, 0.79, 9.07], [-13.17, 4.37, 10.35], [-14.21, 1.62, 10.49], [-10.87, 5.19, 11.72], [-11.59, 2.42, 11.73], [-12.5, 4.13, 12.28], [-10.0, 1.39, 12.28], [-13.39, 0.37, 12.82], [-14.13, 3.08, 12.82], [-10.74, 1.16, 14.1], [-11.76, 3.89, 14.14], [-13.37, 1.98, 15.41], [-14.11, 4.69, 15.42], [-10.0, 0.93, 15.96], [-12.5, 3.67, 15.96], [-10.89, 2.65, 16.5], [-11.63, 5.36, 16.51], [-13.24, 3.44, 17.78], [-14.26, 0.69, 17.82], [-10.87, 4.26, 19.09], [-11.61, 1.48, 19.1], [-12.52, 3.2, 19.56], [-10.0, 0.46, 19.6], [-13.42, 4.88, 20.24], [-14.09, 2.11, 20.26], [-10.74, 0.26, 21.46], [-11.6, 3.03, 21.41], [-13.15, 1.06, 22.88], [-13.82, 3.76, 23.13], [-14.75, 5.48, 23.48], [-12.11, 2.72, 23.25], [-10.52, 1.64, 23.78], [-11.27, 4.41, 23.93], [-12.54, 2.37, 25.17], [-3.97, 3.45, 36.47], [-3.28, 4.95, 34.23], [-3.96, 3.45, 31.85], [-3.29, 4.91, 29.48], [-3.92, 3.44, 27.17], [-1.24, 3.95, 36.47], [-0.56, 5.45, 34.23], [-1.24, 3.95, 31.85], [-0.56, 5.42, 29.44], [-1.16, 4.0, 26.91], [-2.61, 0.96, 36.47], [-1.92, 2.45, 34.23], [-2.6, 0.96, 31.85], [-1.9, 2.45, 29.42], [-2.56, 0.85, 27.29], [-13.52, 4.45, 36.47], [-12.83, 0.46, 34.23], [-13.51, 4.45, 31.85], [-12.83, 0.48, 29.51], [-13.48, 4.48, 27.4], [-14.88, 1.46, 36.47], [-14.19, 2.95, 34.23], [-14.87, 1.46, 31.85], [-14.2, 2.94, 29.48], [-14.83, 1.4, 27.09], [-10.79, 4.95, 36.47], [-10.1, 0.96, 34.23], [-10.78, 4.95, 31.85], [-10.1, 0.97, 29.49], [-10.77, 4.97, 27.27], [-12.15, 1.96, 36.47], [-11.47, 3.45, 34.23], [-12.14, 1.95, 31.85], [-11.47, 3.47, 29.5], [-12.15, 1.96, 27.17], [-8.06, 5.45, 36.47], [-7.37, 1.46, 34.23], [-8.05, 5.45, 31.85], [-7.35, 1.47, 29.43], [-8.06, 5.46, 27.24], [-9.42, 2.46, 36.47], [-8.74, 3.95, 34.23], [-9.42, 2.45, 31.85], [-8.73, 3.97, 29.5], [-9.47, 2.53, 27.31], [-5.33, 0.46, 36.47], [-4.65, 1.96, 34.23], [-5.33, 0.46, 31.85], [-4.62, 1.94, 29.4], [-5.3, 0.33, 26.93], [-6.7, 2.95, 36.47], [-6.01, 4.45, 34.23], [-6.69, 2.95, 31.85], [-5.99, 4.46, 29.43], [-6.71, 3.0, 27.2]], "relaxed_positions_A": [[-6.79, 4.76, 6.73], [-8.51, 2.9, 7.98], [-9.15, 0.16, 8.04], [-4.99, 1.8, 8.67], [-7.52, 4.57, 8.47], [-5.96, 3.46, 9.05], [-6.63, 0.79, 9.07], [-8.17, 4.37, 10.35], [-9.21, 1.62, 10.49], [-5.87, 5.19, 11.72], [-6.59, 2.42, 11.73], [-7.5, 4.13, 12.28], [-5.0, 1.39, 12.28], [-8.39, 0.37, 12.82], [-9.13, 3.08, 12.82], [-5.74, 1.16, 14.1], [-6.76, 3.89, 14.14], [-8.37, 1.98, 15.41], [-9.11, 4.69, 15.42], [-5.0, 0.93, 15.96], [-7.5, 3.67, 15.96], [-5.89, 2.65, 16.5], [-6.63, 5.36, 16.51], [-8.24, 3.44, 17.78], [-9.26, 0.69, 17.82], [-5.87, 4.26, 19.09], [-6.61, 1.48, 19.1], [-7.51, 3.21, 19.66], [-5.02, 0.46, 19.63], [-8.41, 4.94, 20.19], [-9.13, 2.15, 20.17], [-5.7, 0.16, 21.5], [-6.73, 3.05, 21.45], [-8.01, 1.09, 22.86], [-9.08, 3.9, 22.88], [-9.65, 5.72, 23.35], [-7.32, 2.97, 23.45], [-5.19, 5.39, 24.74], [-5.14, 2.43, 25.62], [-7.24, 1.12, 25.7], [-1.79, 4.76, 6.73], [-3.51, 2.9, 7.98], [-4.15, 0.16, 8.04], [-14.99, 1.8, 8.67], [-2.52, 4.57, 8.47], [-0.96, 3.46, 9.05], [-1.63, 0.79, 9.07], [-3.17, 4.37, 10.35], [-4.21, 1.62, 10.49], [-0.87, 5.19, 11.72], [-1.59, 2.42, 11.73], [-2.5, 4.13, 12.28], [0.0, 1.39, 12.28], [-3.39, 0.37, 12.82], [-4.13, 3.08, 12.82], [-0.74, 1.16, 14.1], [-1.76, 3.89, 14.14], [-3.37, 1.98, 15.41], [-4.11, 4.69, 15.42], [0.0, 0.93, 15.96], [-2.5, 3.67, 15.96], [-0.89, 2.65, 16.5], [-1.63, 5.36, 16.51], [-3.24, 3.44, 17.78], [-4.26, 0.69, 17.82], [-0.87, 4.26, 19.09], [-1.61, 1.48, 19.1], [-2.53, 3.2, 19.6], [-15.01, 0.45, 19.64], [-3.45, 4.91, 20.18], [-4.14, 2.13, 20.2], [-0.64, 0.24, 21.55], [-1.74, 3.16, 21.35], [-3.23, 0.64, 22.58], [-3.8, 3.25, 23.19], [-4.63, 4.93, 22.97], [-1.94, 2.2, 23.15], [-14.92, 1.07, 24.82], [-0.99, 4.21, 24.7], [-2.6, 2.39, 25.65], [-11.79, 4.76, 6.73], [-13.51, 2.9, 7.98], [-14.15, 0.16, 8.04], [-9.99, 1.8, 8.67], [-12.52, 4.57, 8.47], [-10.96, 3.46, 9.05], [-11.63, 0.79, 9.07], [-13.17, 4.37, 10.35], [-14.21, 1.62, 10.49], [-10.87, 5.19, 11.72], [-11.59, 2.42, 11.73], [-12.5, 4.13, 12.28], [-10.0, 1.39, 12.28], [-13.39, 0.37, 12.82], [-14.13, 3.08, 12.82], [-10.74, 1.16, 14.1], [-11.76, 3.89, 14.14], [-13.37, 1.98, 15.41], [-14.11, 4.69, 15.42], [-10.0, 0.93, 15.96], [-12.5, 3.67, 15.96], [-10.89, 2.65, 16.5], [-11.63, 5.36, 16.51], [-13.24, 3.44, 17.78], [-14.26, 0.69, 17.82], [-10.87, 4.26, 19.09], [-11.61, 1.48, 19.1], [-12.52, 3.2, 19.63], [-10.01, 0.47, 19.64], [-13.41, 4.93, 20.17], [-14.15, 2.14, 20.19], [-10.6, 0.38, 21.58], [-11.75, 3.02, 21.41], [-13.23, 0.78, 22.75], [-13.98, 3.53, 22.98], [-14.78, 5.24, 23.36], [-12.2, 2.49, 23.33], [-9.5, 1.93, 24.77], [-10.9, 5.04, 24.67], [-13.49, 2.87, 25.7], [-3.96, 3.37, 36.31], [-3.28, 4.87, 34.07], [-3.96, 3.37, 31.68], [-3.29, 4.87, 29.37], [-3.93, 3.44, 27.05], [-1.24, 3.87, 36.31], [-0.55, 5.37, 34.07], [-1.23, 3.87, 31.68], [-0.54, 5.37, 29.31], [-1.24, 3.96, 26.8], [-2.6, 0.88, 36.31], [-1.91, 2.37, 34.07], [-2.59, 0.88, 31.68], [-1.9, 2.38, 29.31], [-2.56, 0.81, 27.14], [-13.51, 4.37, 36.31], [-12.82, 0.38, 34.07], [-13.5, 4.37, 31.68], [-12.78, 0.4, 29.37], [-13.48, 4.42, 27.17], [-14.87, 1.38, 36.31], [-14.19, 2.87, 34.07], [-14.87, 1.38, 31.68], [-14.18, 2.88, 29.33], [-14.8, 1.3, 26.87], [-10.78, 4.87, 36.31], [-10.1, 0.88, 34.07], [-10.77, 4.87, 31.68], [-10.07, 0.88, 29.26], [-10.79, 4.88, 26.75], [-12.15, 1.88, 36.31], [-11.46, 3.37, 34.07], [-12.14, 1.88, 31.68], [-11.44, 3.37, 29.32], [-12.08, 1.87, 27.14], [-8.05, 5.37, 36.31], [-7.37, 1.38, 34.07], [-8.05, 5.37, 31.68], [-7.38, 1.37, 29.31], [-8.12, 5.25, 27.09], [-9.42, 2.38, 36.31], [-8.73, 3.87, 34.07], [-9.41, 2.37, 31.68], [-8.74, 3.84, 29.35], [-9.45, 2.44, 26.76], [-5.33, 0.38, 36.31], [-4.64, 1.88, 34.07], [-5.32, 0.38, 31.68], [-4.64, 1.88, 29.28], [-5.34, 0.31, 26.82], [-6.69, 2.87, 36.31], [-6.0, 4.37, 34.07], [-6.68, 2.87, 31.68], [-6.02, 4.38, 29.32], [-6.72, 2.91, 27.04]], "largest_force_eV_per_A": 0.041}, "notes_on_the_results": {"warnings": ["ZnSnF₆'s bare levels, and so the dipole, are those of its partly filled plane, and may be far from a real surface's. So may the line-up, where the crystals hardly bond.", "The Fermi level has reached r²SCAN's own conduction band, whose carriers hold it back, so the barriers are less sure. The edges are read just behind the relaxed atoms.", "The joined cell has rearranged, moving an atom of F in ZnSnF₆ by 3.0 Å, and another search could end elsewhere.", "The crystals have begun to react or mix, and the values include that. These atoms have lost at least half of their shortest bonds to their own crystal, and are bonded to the other: 9 F of ZnSnF₆ (from Sn to Ta)."]}, "run_times": ["structure search with the learned potential PET-MAD and D3 (175 atoms): 493 s on 16 vCPUs (AMD EPYC).", "r²SCAN+rVV10 potentials and edges of a bulk crystal in our DFT code (8 atoms): 4 s on 16 vCPUs (AMD EPYC).", "HSE06 band edges of a bulk crystal in our DFT code (8 atoms): 13 s on 16 vCPUs (AMD EPYC).", "r²SCAN+rVV10 relaxation of a slab in our DFT code, 3 runs (55 to 175 atoms): 72 to 1,373 s each on 16 vCPUs (AMD EPYC).", "r²SCAN+rVV10 single point of a slab in our DFT code, 3 runs (55 to 175 atoms): 38 to 353 s each on 16 vCPUs (AMD EPYC)."]}